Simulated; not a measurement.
{"material": "F-43m SiC(110) on F-43m LiAlGe(110)", "family": "junctions of semiconductors and insulators", "design": {"substrate": "LiAlGe", "film": "SiC", "fit": 1}, "method": "One abrupt interface between two stoichiometric slabs in vacuum, at 0 K, with the film strained to the substrate. Indices are on the axes of each space group's standard setting. Each crystal was relaxed beforehand in r²SCAN+rVV10 in VASP. The learned potential PET-MAD ranked its faces and endings, and with D3 chose the arrangement, and but for magnetic metals and some other magnets set the film's thinning and inner displacements and each slab's far face, which DFT holds as they are. r²SCAN+rVV10 in our DFT code (PAW, 480 eV, dipole correction) relaxed up to 6 Å on each side of the interface, and the same atoms of each slab alone, for up to three pairs of endings. The values are those of the pair with the highest work of separation less the cost of its two cuts, which is the potential's less what the bare slabs gain in DFT. Band edges are those of the unstrained bulk crystals in HSE06, plus any spin–orbit shift from r²SCAN in VASP, lined up by the atoms' potentials in each slab's middle, and followed to the interface along any field there.", "check_against_measurements": {"summary": "The valence offsets were compared with published measurements on 103 pairs, whatever face was measured, and the conduction offsets on 40, many of them derived from measured gaps. They were 0.91 and 0.93 eV off (root mean square). Half of the valence offsets were within 0.38 eV, but 19 missed by over 1 eV, and the worst by 3.9 eV. Sorted afterwards, those with a face that is said to be made neutral by a partly filled plane, or with a warning of a field, did no better than predicting no change, and those with a gap of over 6 eV were about 1.2 eV off. The work and the dipole are unchecked. About a fifth of the library was added after this comparison: most of its magnets, ordered alloys and semimetals, every crystal of over 24 atoms, and those with Pr, Nd or a noble gas.", "properties": {"valence offset": {"bar": "missed, with a mean error in a change of 0.92 eV, against a bar of 0.35 and 1.76 for predicting no change", "least_change_taken_as_resolved": "0.95 eV"}, "conduction offset": {"bar": "missed, with a mean error in a change of 0.70 eV, against a bar of 0.35 and 1.42 for predicting no change", "least_change_taken_as_resolved": "0.95 eV"}}}, "known_limit": "Our DFT code often warns that a k-mesh, which is shifted off Γ, lacks the crystal's symmetry. For 107 bulk crystals with that warning, the HSE06 gaps were within 0.1 eV of VASP's. Its effect on the slabs is untested.", "warnings": ["Nothing tests how far the two crystals would react in time, or whether this interface could be grown. Other faces, endings or oxygen contents can give very different values."], "substrate": {"formula": "LiAlGe", "space_group": "F-43m", "lattice_lengths_A": [5.951, 5.951, 5.951], "face": "(110)", "cells_in_the_ending": 1, "outer_planes_before_relaxing": "LiAlGe, LiAlGe at 2.1 Å", "on_the_relaxed_bare_face": "each element's outermost atom lies at a depth of 0.0 Å for Li, 0.2 Å for Ge and 0.8 Å for Al", "hse06_gap_eV": 0.32, "r2scan_rvv10_gap_without_spin_orbit_coupling_eV": 0.25, "spin_orbit_coupling_included": true, "bare_ionisation_energy_eV": 3.89, "bare_electron_affinity_eV": 3.57}, "film": {"formula": "SiC", "space_group": "F-43m", "lattice_lengths_A": [4.35, 4.35, 4.35], "face": "(110)", "cells_in_the_ending": 1, "outer_planes_before_relaxing": "SiC, SiC at 1.5 Å", "on_the_relaxed_bare_face": "each element's outermost atom lies at a depth of 0.0 Å for C and 0.3 Å for Si", "note": "The lattice lengths are the unstrained crystal's, and the bare levels the strained film's.", "hse06_gap_eV": 2.22, "r2scan_rvv10_gap_without_spin_orbit_coupling_eV": 1.68, "spin_orbit_coupling_included": false, "bare_ionisation_energy_eV": 6.48, "bare_electron_affinity_eV": 4.25}, "fit": "2 cells of SiC(110) on 1 of LiAlGe(110), with [001] along [1-10], in 25.0 Å² and 81 atoms; the film is strained by −3.3% and −3.3% in the plane and +1.2% along its normal", "values": {"valence_offset_eV": -1.81, "conduction_offset_eV": 0.09, "work_of_separation_J_per_m2": 2.35, "shortest_distance_across_A": 2.05, "interface_dipole_eV": 0.78, "alignment": "between types I and II, as the two conduction edges are nearly level"}, "standard_errors": {}, "definitions": {"valence_offset_eV": "The film's valence edge less the substrate's.", "conduction_offset_eV": "The film's conduction edge less the substrate's.", "work_of_separation_J_per_m2": "The energy to part the interface into two relaxed slabs, with the film still strained.", "shortest_distance_across_A": "The shortest distance between an atom of the substrate and one of the film.", "interface_dipole_eV": "How far joining raises the film's levels against the substrate's, from where a common vacuum level puts them."}, "search": ["the learned potential PET-MAD, with D3's dispersion, relaxed 32 placings, and has a work of separation of 2.45 J/m² for this one", "LiAlGe ends, before relaxing and in one cell of its face, in LiAlGe, LiAlGe at 2.1 Å", "SiC ends, before relaxing and in one cell of its face, in SiC, SiC at 1.5 Å"], "other_endings": [], "bonding": "shortest distance across 2.05 Å (C–Li, the film's atom first); contacts within 1.17 times their covalent radii and 0.7 Å of both atoms' shortest: C–Li 4.0 per nm² at 2.05 Å, C–Al 4.0 per nm² at 2.06 Å, Si–Ge 4.0 per nm² at 2.35 Å", "structure": {"cell_A": [[4.208, 0.0, 0.0], [0.0, 5.951, 0.0], [0.0, 0.0, 53.76]], "symbols": "Li Al Ge Li Al Ge Li Al Ge Li Al Ge Li Al Ge Li Al Ge Li Al Ge Li Al Ge Li Al Ge Li Al Ge Li Al Ge Si C Si C Si C Si C Si C Si C Si C Si C Si C Si C Si C Si C Si C Si C Si C Si C Si C Si C Si C Si C Si C Si C Si C Si C", "substrate_atoms": 33, "positions_from_the_learned_potential_A": [[4.21, 5.79, 6.64], [4.21, 2.59, 7.42], [2.1, 1.44, 6.86], [2.1, 3.01, 9.11], [2.1, 0.06, 9.01], [0.0, 4.51, 9.05], [0.0, 5.95, 11.17], [0.0, 2.97, 11.16], [2.1, 1.48, 11.19], [2.1, 2.98, 13.27], [2.1, 0.0, 13.27], [0.0, 4.46, 13.27], [0.0, 5.95, 15.38], [0.0, 2.98, 15.38], [2.1, 1.49, 15.38], [2.1, 2.98, 17.48], [2.1, 0.0, 17.48], [0.0, 4.46, 17.48], [0.0, 0.0, 19.59], [0.0, 2.98, 19.59], [2.1, 1.49, 19.59], [2.1, 2.98, 21.69], [2.1, 5.95, 21.69], [0.0, 4.46, 21.69], [4.21, 5.95, 23.8], [4.21, 2.96, 23.8], [2.1, 1.48, 23.77], [2.09, 3.05, 25.81], [2.09, 5.91, 25.84], [4.2, 4.47, 25.89], [4.11, 5.9, 28.02], [0.0, 2.85, 27.91], [2.15, 1.54, 27.72], [3.32, 5.9, 46.86], [2.46, 4.41, 47.12], [1.44, 4.41, 45.58], [0.38, 5.9, 45.53], [3.53, 5.9, 43.96], [2.46, 4.41, 43.98], [1.43, 4.41, 42.42], [0.36, 5.9, 42.42], [3.54, 5.9, 40.87], [2.46, 4.41, 40.87], [1.43, 4.41, 39.31], [0.36, 5.9, 39.31], [3.54, 5.9, 37.75], [2.46, 4.41, 37.75], [1.43, 4.41, 36.2], [0.36, 5.9, 36.2], [3.54, 5.91, 34.65], [2.47, 4.41, 34.65], [1.43, 4.41, 33.13], [0.35, 5.9, 33.09], [3.54, 5.92, 31.53], [2.49, 4.41, 31.56], [1.23, 4.44, 30.27], [0.34, 5.91, 30.0], [3.32, 2.93, 46.86], [2.46, 1.44, 47.12], [1.44, 1.44, 45.58], [0.38, 2.93, 45.53], [3.53, 2.93, 43.96], [2.46, 1.44, 43.98], [1.43, 1.44, 42.42], [0.36, 2.93, 42.42], [3.54, 2.93, 40.87], [2.46, 1.44, 40.87], [1.43, 1.44, 39.31], [0.36, 2.93, 39.31], [3.54, 2.93, 37.75], [2.46, 1.44, 37.75], [1.43, 1.44, 36.2], [0.36, 2.93, 36.2], [3.54, 2.92, 34.64], [2.46, 1.44, 34.64], [1.43, 1.44, 33.08], [0.35, 2.92, 33.07], [3.53, 2.91, 31.5], [2.46, 1.44, 31.51], [1.4, 1.41, 29.96], [0.37, 2.94, 29.92]], "relaxed_positions_A": [[4.21, 5.79, 6.64], [4.21, 2.59, 7.42], [2.1, 1.44, 6.86], [2.1, 3.01, 9.11], [2.1, 0.06, 9.01], [0.0, 4.51, 9.05], [0.0, 5.95, 11.17], [0.0, 2.97, 11.16], [2.1, 1.48, 11.19], [2.1, 2.98, 13.27], [2.1, 0.0, 13.27], [0.0, 4.46, 13.27], [0.0, 5.95, 15.38], [0.0, 2.98, 15.38], [2.1, 1.49, 15.38], [2.1, 2.98, 17.48], [2.1, 0.0, 17.48], [0.0, 4.46, 17.48], [0.0, 0.0, 19.59], [0.0, 2.98, 19.59], [2.1, 1.49, 19.59], [2.1, 2.98, 21.69], [2.1, 5.95, 21.69], [0.0, 4.46, 21.69], [4.2, 5.95, 23.79], [4.2, 2.96, 23.8], [2.1, 1.49, 23.77], [2.07, 3.06, 25.81], [2.09, 5.92, 25.84], [4.19, 4.48, 25.91], [4.1, 5.94, 28.02], [-0.03, 2.89, 27.94], [2.12, 1.54, 27.74], [3.34, 5.9, 46.9], [2.48, 4.41, 47.16], [1.45, 4.41, 45.62], [0.39, 5.9, 45.57], [3.55, 5.9, 44.0], [2.47, 4.41, 44.03], [1.45, 4.41, 42.47], [0.38, 5.9, 42.46], [3.55, 5.9, 40.91], [2.48, 4.41, 40.91], [1.45, 4.41, 39.35], [0.37, 5.9, 39.35], [3.55, 5.9, 37.8], [2.48, 4.41, 37.8], [1.45, 4.41, 36.24], [0.37, 5.9, 36.24], [3.56, 5.91, 34.68], [2.48, 4.41, 34.69], [1.44, 4.41, 33.16], [0.37, 5.9, 33.13], [3.55, 5.91, 31.55], [2.49, 4.41, 31.6], [1.26, 4.43, 30.29], [0.35, 5.89, 30.02], [3.34, 2.92, 46.9], [2.48, 1.44, 47.16], [1.45, 1.44, 45.62], [0.39, 2.92, 45.57], [3.55, 2.92, 44.0], [2.47, 1.44, 44.03], [1.45, 1.44, 42.47], [0.38, 2.92, 42.46], [3.55, 2.92, 40.91], [2.48, 1.44, 40.91], [1.45, 1.44, 39.35], [0.37, 2.92, 39.35], [3.55, 2.92, 37.8], [2.48, 1.44, 37.8], [1.45, 1.44, 36.24], [0.37, 2.92, 36.24], [3.56, 2.92, 34.68], [2.48, 1.44, 34.68], [1.45, 1.44, 33.11], [0.37, 2.92, 33.11], [3.55, 2.91, 31.54], [2.48, 1.44, 31.54], [1.42, 1.4, 29.98], [0.38, 2.93, 29.96]], "largest_force_eV_per_A": 0.05}, "run_times": ["structure search with the learned potential PET-MAD and D3 (81 atoms): 171 s on 16 vCPUs (Intel Xeon).", "r²SCAN+rVV10 potentials and edges of a bulk crystal in our DFT code, 2 runs (2 to 3 atoms): 5 to 6 s each on 16 vCPUs (AMD EPYC, Intel Xeon).", "HSE06 band edges of a bulk crystal in our DFT code, 2 runs (2 to 3 atoms): 5 to 8 s each on 16 vCPUs (AMD EPYC, Intel Xeon).", "r²SCAN+rVV10 relaxation of a slab in our DFT code, 3 runs (33 to 81 atoms): 61 to 126 s each on 16 vCPUs (Intel Xeon).", "r²SCAN+rVV10 single point of a slab in our DFT code, 3 runs (33 to 81 atoms): 40 to 70 s each on 16 vCPUs (Intel Xeon)."]}